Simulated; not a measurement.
{"title": "Ordered monolayers of R–SO₃H (R = octyl) on bare Pt(111)", "method": "Plane-wave PAW DFT in VASP 6.6.1, at 0 K with no vibrations. rev-vdW-DF2 relaxed the structures, and r²SCAN+rVV10, optB88-vdW and BEEF-vdW are single points on those. The three vdW-DFs use VASP's recommended PAW datasets at 500 eV, and r²SCAN+rVV10 harder ones at 600 eV. The single points have real-space projectors, a dipole correction and on a metal a finer mesh of k-points than the relaxations. Smearing is Gaussian, of 0.15 eV on a metal and otherwise 0.03, and energies are extrapolated to none. At each density, rigid molecules with extended chains were packed from random starts, the learned potential PET-MAD-S with D3 relaxed and varied the best of those, and DFT relaxed the lowest few. The free molecule is the lowest of up to four conformers, with its chain extended.", "known_errors": "This kind of calculation missed our marks against measured monolayers, each of which was compared at its measured density, or else at the one with the lowest energy per molecule. For 33 layers the change of work function was off by 0.5 to 0.6 eV (69 to 87%, by the functional), mostly too negative, which is about as poor as guessing one value. Only 8 of those were measured from a clean face, and there rev-vdW-DF2 was off by 0.4 eV (56%). The tilts of 22 were off by 23° (109%), mostly too large. The thicknesses of 13 were off by 18%, and the densities of 18 by 19%, both mostly too small. The energies are unchecked. A second, harder search of 55 random layers found a packing over 0.1 eV lower for 3 of them, by up to 0.3 eV (16%). It moved their changes of work function, which depend strongly on the packing, by about 0.14 eV (12%) on average, and by up to 1.6 eV. Finer k-points moved 16 layers' energies by at most 0.02 eV (0.3% on average). The layer is a perfect crystal with at most three molecules in its cell, on a flat face. So small a cell can space the heads unevenly, which overstates a layer's crowding. A real layer has disordered chains, domains and pinholes, and may rebuild the face, as thiolates do on Cu, Ag and Au by binding adatoms. The search started from the stated form of the head, with acidic protons free to move, so another form may be lower. No barrier to forming the layer, or to its falling apart, was calculated. The energies leave out the entropy that a gas loses on binding, and any solvent, so they don't by themselves say which density forms. ", "face": {"name": "bare Pt(111)", "made": "The slab was cut from the bulk crystal, with 4 atomic layers. The lowest 2 are held at the bulk's places. It keeps the lattice constants of r²SCAN+rVV10, and was relaxed again in each layer's own cell."}, "molecule": {"formula": "C₈H₁₈O₃S", "smiles": "OS(=O)(=O)CCCCCCCC", "R": "octyl"}, "equation": "R–SO₃H → RSO₃* + ½ H₂", "notation": "* marks what is on the face, and a negative energy is downhill from the clean face and the gas. A tilt is from the face's normal, and the thickness runs from the clean face's highest atom to each molecule's highest, both other than H, and is averaged over the cell's molecules. The change of work function is that of the vacuum level over the face, against that under the slab.", "layers": [{"molecules_per_nm²": 5.0, "area_per_molecule_Å²": 20.0, "molecules_in_the_cell": 1, "k_points": "10×10", "energy_of_the_equation_per_molecule_eV": {"rev-vdW-DF2": -0.98, "r²SCAN+rVV10": -1.26, "optB88-vdW": -1.41, "BEEF-vdW": -0.37}, "energy_per_area_in_rev-vdW-DF2_eV_per_nm²": -4.9, "change_of_work_function_eV": {"rev-vdW-DF2": -2.46, "r²SCAN+rVV10": -2.41, "optB88-vdW": -2.41, "BEEF-vdW": -2.23}, "work_function_of_the_clean_slab_eV": {"rev-vdW-DF2": 5.98, "r²SCAN+rVV10": 5.84, "optB88-vdW": 5.99, "BEEF-vdW": 5.92}, "tilt_of_each_tail_degrees": [33], "thickness_Å": 11.7, "gauche_bonds_within_the_cell's_tails": 0, "each_molecule's_bonds_to_the_face_Å": ["O–Pt 2.16, O–Pt 2.20"], "packings_relaxed_with_the_potential": 59, "DFT's_other_packings_above_it_eV_per_molecule": [0.0, 0.0], "notes_on_the_results": {"doubts": ["One of the face's Pt has moved by 1.0 Å under the layer, and the values include that change of the face."]}}, {"molecules_per_nm²": 4.28, "area_per_molecule_Å²": 23.4, "molecules_in_the_cell": 2, "k_points": "4×9", "energy_of_the_equation_per_molecule_eV": {"rev-vdW-DF2": -1.08, "r²SCAN+rVV10": -1.36, "optB88-vdW": -1.5, "BEEF-vdW": -0.6}, "energy_per_area_in_rev-vdW-DF2_eV_per_nm²": -4.6, "change_of_work_function_eV": {"rev-vdW-DF2": -1.53, "r²SCAN+rVV10": -1.46, "optB88-vdW": -1.48, "BEEF-vdW": -1.32}, "work_function_of_the_clean_slab_eV": {"rev-vdW-DF2": 5.99, "r²SCAN+rVV10": 5.84, "optB88-vdW": 6.0, "BEEF-vdW": 5.92}, "tilt_of_each_tail_degrees": [42, 38], "thickness_Å": 10.9, "gauche_bonds_within_the_cell's_tails": 0, "each_molecule's_bonds_to_the_face_Å": ["O–Pt 2.21, O–Pt 2.27, O–Pt 2.35", "O–Pt 2.16, O–Pt 2.17"], "packings_relaxed_with_the_potential": 80, "DFT's_other_packings_above_it_eV_per_molecule": [0.05, 0.08], "notes_on_the_results": {"doubts": ["One of the face's Pt has moved by 1.0 Å under the layer, and the values include that change of the face."]}}, {"molecules_per_nm²": 3.75, "area_per_molecule_Å²": 26.7, "molecules_in_the_cell": 1, "k_points": "8×9", "energy_of_the_equation_per_molecule_eV": {"rev-vdW-DF2": -1.05, "r²SCAN+rVV10": -1.24, "optB88-vdW": -1.41, "BEEF-vdW": -0.59}, "energy_per_area_in_rev-vdW-DF2_eV_per_nm²": -3.9, "change_of_work_function_eV": {"rev-vdW-DF2": -0.26, "r²SCAN+rVV10": -0.18, "optB88-vdW": -0.21, "BEEF-vdW": -0.07}, "work_function_of_the_clean_slab_eV": {"rev-vdW-DF2": 5.99, "r²SCAN+rVV10": 5.84, "optB88-vdW": 6.0, "BEEF-vdW": 5.92}, "tilt_of_each_tail_degrees": [45], "thickness_Å": 10.2, "gauche_bonds_within_the_cell's_tails": 0, "each_molecule's_bonds_to_the_face_Å": ["O–Pt 2.13, O–Pt 2.16"], "packings_relaxed_with_the_potential": 78, "DFT's_other_packings_above_it_eV_per_molecule": [0.01, 0.13]}], "between_the_densities": {"molecules_per_nm²_with_the_lowest_energy_per_molecule": {"rev-vdW-DF2": 4.28, "r²SCAN+rVV10": 4.28, "optB88-vdW": 4.28, "BEEF-vdW": 4.28}, "one_density_is_within_0.05_eV_of_the_lowest_in_every_method": true, "energy_of_each_added_molecule_eV": {"from 3.75 to 4.28 per nm²": {"rev-vdW-DF2": -1.3, "r²SCAN+rVV10": -2.2, "optB88-vdW": -2.1, "BEEF-vdW": -0.7}, "from 4.28 to 5.00 per nm²": {"rev-vdW-DF2": -0.4, "r²SCAN+rVV10": -0.7, "optB88-vdW": -0.8, "BEEF-vdW": 1.0}}, "note": "An added molecule's energy is a small difference between two layers, which magnifies their errors several times."}, "structure_of_one_layer": {"molecules_per_nm²": 5.0, "cell_Å": [[-4.163, 2.404, 0.0], [0.0, -4.807, 0.0], [0.0, 0.0, 42.0]], "atoms_Å": ["Pt -1.39 -0.80 1.00 held", "Pt 0.00 -1.60 3.27 held", "Pt -2.79 0.35 5.56", "Pt -1.38 0.16 7.89", "Pt -2.78 1.60 1.00 held", "Pt -1.39 0.80 3.27 held", "Pt -4.15 2.75 5.56", "Pt -2.77 -2.24 7.90", "Pt 0.00 -3.21 1.00 held", "Pt -2.78 -1.60 3.27 held", "Pt -1.38 -2.06 5.59", "Pt -4.18 0.16 7.92", "O -1.70 -0.07 10.66", "S -2.96 -0.80 10.66", "O -4.11 -0.01 10.11", "O -2.88 -2.17 10.06", "C -3.44 -1.14 12.34", "C -2.43 -2.03 13.06", "C -2.93 -2.41 14.45", "C -1.97 -3.33 15.21", "C -2.49 -3.71 16.60", "C -1.56 -4.62 17.39", "C -2.11 -4.98 18.77", "C -1.17 -5.86 19.59", "H -3.57 -0.16 12.82", "H -4.43 -1.63 12.24", "H -1.46 -1.50 13.13", "H -2.25 -2.93 12.45", "H -3.91 -2.91 14.36", "H -3.11 -1.50 15.05", "H -0.99 -2.83 15.31", "H -1.78 -4.24 14.62", "H -3.48 -4.21 16.49", "H -2.69 -2.79 17.18", "H -1.36 -5.54 16.81", "H -0.58 -4.12 17.51", "H -2.33 -4.06 19.33", "H -3.08 -5.50 18.64", "H -1.61 -6.13 20.56", "H -0.94 -6.80 19.06", "H -0.21 -5.35 19.78"]}, "run_times": ["rev-vdW-DF2 relaxation of a molecule in VASP, with the learned potential PET-MAD-S choosing the steps, 2 runs (30 atoms): 287 to 395 s each on 32 vCPUs (AMD EPYC).", "single points of a molecule in VASP, in rev-vdW-DF2, optB88-vdW, BEEF-vdW (30 atoms): 355 s on 32 vCPUs (AMD EPYC).", "single points of a molecule in VASP, in r²SCAN+rVV10 (30 atoms): 346 s on 32 vCPUs (AMD EPYC).", "rev-vdW-DF2 relaxation of a molecule in VASP, with the learned potential PET-MAD-S choosing the steps (2 atoms): 160 s on 8 vCPUs (AMD EPYC).", "single points of a molecule in VASP, in rev-vdW-DF2, optB88-vdW, BEEF-vdW (2 atoms): 206 s on 8 vCPUs (AMD EPYC).", "single points of a molecule in VASP, in r²SCAN+rVV10 (2 atoms): 183 s on 8 vCPUs (AMD EPYC).", "search over packings with the learned potential PET-MAD-S and D3, 2 runs (41 to 45 atoms): 192 to 241 s each on 16 vCPUs (AMD EPYC).", "rev-vdW-DF2 relaxation in VASP, with the learned potential PET-MAD-S choosing the steps, 13 runs (12 to 45 atoms): 512 to 6,122 s each on 16 vCPUs (AMD EPYC, Intel Xeon).", "single points in VASP, in rev-vdW-DF2, optB88-vdW, BEEF-vdW, 7 runs (12 to 45 atoms): 1,531 to 2,637 s each on 16 vCPUs (AMD EPYC).", "single points in VASP, in r²SCAN+rVV10, 6 runs (12 to 86 atoms): 1,917 to 11,673 s each on 32 vCPUs (AMD EPYC, Intel Xeon).", "single points in VASP, in rev-vdW-DF2, with spin, 2 runs (41 to 45 atoms): 618 to 1,222 s each on 16 vCPUs (AMD EPYC, Intel Xeon).", "search over packings with the learned potential PET-MAD-S and D3 (86 atoms): 493 s on 32 vCPUs (AMD EPYC).", "rev-vdW-DF2 relaxation in VASP, with the learned potential PET-MAD-S choosing the steps, 3 runs (86 atoms): 2,897 to 4,938 s each on 32 vCPUs (AMD EPYC, Intel Xeon).", "single points in VASP, in rev-vdW-DF2, optB88-vdW, BEEF-vdW (86 atoms): 3,303 s on 32 vCPUs (AMD EPYC).", "single points in VASP, in rev-vdW-DF2, with spin (86 atoms): 1,675 s on 32 vCPUs (AMD EPYC)."]}